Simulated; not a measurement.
{"formula": "Li3Hg2PtO6", "space_group": "C2/m", "property": "magnetic ground state among collinear orders", "method": {"name": "r²SCAN", "program": "dft", "known_error": "On oxides and halides that come out as metals without a U in our tests, it told rightly whether a magnet has a net moment or is an antiferromagnet in 25 of 44, and gave moments to 32 of 38 that have no magnetic order. Its competing phases and elements may have used any of our builds. Put on one zero, their energies agreed within 0.13 meV per atom in nine of ten, but about one magnetic run in fifty ended in another state."}, "notes": ["The moments are spins alone, and a site's is that within a sphere whose radius is about 0.4 of its atom's shortest bond.", "A label such as O1 counts that element's sites, in the structure's order.", "The values with spin–orbit coupling rest on a further run, with no atom moved and the spins started along c. All the others leave it out.", "Without a U, r²SCAN can turn an insulating oxide or halide with moments into a metal.", "r²SCAN can give a metal moments that are too large, or that the real one lacks, and can choose the wrong order."], "caution": "Some of these results are doubtful; see the notes after them.", "structure": {"cell": {"a": 5.567, "b": 10.374, "c": 5.087, "beta": 109.25}, "sites": [["Li", "2a", 0, 0, 0], ["Li", "4g", 0, 0.3748, 0], ["Hg", "4h", 0, 0.1743, 0.5], ["Pt", "2d", 0, 0.5, 0.5], ["O", "4i", 0.2763, 0, 0.7338], ["O", "8j", 0.2124, 0.3651, 0.745]], "relaxed_in": "r²SCAN", "starting_structure": "a guess, made by putting other elements into a known structure and scaling its cell"}, "values": {"magnetic_order": "antiferromagnetic", "kind_of_order_is_decided_in_this_method": false, "net_moment_μB_per_formula_unit": 0.0, "site_moments_μB": {"Pt": [0.24, -0.24], "O1": [0.05, -0.05], "O2": [0.09, -0.09]}, "with_spin_orbit": {"sizes_of_spin_moments_μB": {"Pt": 0.16}}, "without_it_on_the_same_k_points": {"sizes_of_spin_moments_μB": {"Pt": 0.24}}, "list_of_orders": [{"order": "parallel spins", "energy_meV_per_magnetic_atom": 0}, {"order": "the ground state's order (spins opposed in all of the Pt–Pt pairs at 5.09 Å)", "energy_meV_per_magnetic_atom": 3.1}, {"order": "no moments", "energy_meV_per_magnetic_atom": 23}]}, "ground_state": {"method": "r²SCAN", "program": "dft", "energy_above_hull_meV_per_atom": 116}, "notes_on_the_results": {"notes": ["By their coarse meshes of k-points, the list's energies can be several meV off.", "The crystal's relaxation moved far from the starting structure.", "The magnetic order is undecided, since the lowest states are too close to rank with confidence. One of them has a net moment of 1.0 μB per formula unit, and the values are for another. Spins are opposed in all of the Pt–Pt pairs at 5.09 Å and in none at 5.57 Å. The spins form alternating (001) layers, 4.8 Å apart.", "This is the lowest state found from 11 collinear starts. The list's distances and energies, per Pt, are from rougher runs with fewer k-points, on the structure relaxed from parallel spins. With the full k-points, and relaxed only where that promised a gain, this state lies 1.0 meV per Pt below parallel spins. Relaxing this order promised next to no gain, so its structure is the one to which the parallel start relaxed.", "The ground state's Fermi level lies about 0.3 eV below a gap of about 1.3 eV, with 2 holes between them for every 24 atoms.", "Spin–orbit coupling takes the ground state's density of states at the Fermi level from 0.34 to 0.44 per eV per atom."]}}